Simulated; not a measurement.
{"formula": "La3Gd5O12", "space_group": "I2_12_12_1", "property": "magnetic ground state among collinear orders", "method": {"name": "r²SCAN", "program": "dft", "known_error": "On compounds whose moments are Gd's in our tests, it told rightly whether a magnet has a net moment or is an antiferromagnet in 74 of 88, and gave a net moment to 14 of the 68 antiferromagnets. Its competing phases and elements may have used one too. Put on one zero, their energies agreed within 0.13 meV per atom in nine of ten, but about one magnetic run in fifty ended in another state."}, "notes": ["The moments are spins alone, and a site's is that within a sphere whose radius is about 0.4 of its atom's shortest bond.", "A label such as Gd1 counts that element's sites, in the structure's order.", "The gap in r²SCAN is typically 20 to 30% too narrow, by our tests."], "caution": "Some of these results are doubtful; see the notes after them.", "values": {"magnetic_order": "ferrimagnetic", "kind_of_order_is_decided_in_this_method": false, "net_moment_μB_per_formula_unit": 7.0, "magnetisation_T": 0.24, "site_moments_μB": {"Gd1": 6.85, "Gd2": 6.86, "Gd3": 6.85, "Gd4": -6.85, "Gd5": -6.86}, "list_of_orders": [{"order": "the ground state's order (spins opposed in all of the Gd2–Gd5 pairs at 3.67 Å, all of the Gd1–Gd5 pairs at 3.68 Å, none of the Gd1–Gd3 pairs at 3.69 Å and none of the Gd4–Gd5 pairs at 5.46 Å)", "energy_meV_per_magnetic_atom": -2.9}, {"order": "spins opposed in all of the Gd2–Gd5 pairs at 3.67 Å, half of the Gd1–Gd5 pairs at 3.68 Å, half of the Gd1–Gd3 pairs at 3.69 Å and none of the Gd4–Gd5 pairs at 5.46 Å", "energy_meV_per_magnetic_atom": -2.9}, {"order": "spins opposed in all of the Gd2–Gd5 pairs at 3.67 Å, all of the Gd1–Gd5 pairs at 3.68 Å, all of the Gd1–Gd3 pairs at 3.69 Å and all of the Gd4–Gd5 pairs at 5.46 Å", "energy_meV_per_magnetic_atom": -2.8}, {"order": "parallel spins", "energy_meV_per_magnetic_atom": 0}]}, "structure": {"cell": {"a": 11.013, "b": 11.004, "c": 11.021}, "sites": [["La", "4a", 0.0259, 0, 0.25], ["La", "8d", 0.2456, 0.248, 0.747], ["Gd", "4a", 0.5291, 0, 0.25], ["Gd", "4b", 0.25, 0.0315, 0], ["Gd", "4b", 0.25, 0.5278, 0], ["Gd", "4c", 0, 0.25, 0.4737], ["Gd", "4c", 0, 0.25, 0.9696], ["O", "8d", 0.1031, 0.355, 0.6204], ["O", "8d", 0.1104, 0.1524, 0.1169], ["O", "8d", 0.1187, 0.1044, 0.8536], ["O", "8d", 0.1246, 0.3897, 0.3583], ["O", "8d", 0.1464, 0.1199, 0.3989], ["O", "8d", 0.1462, 0.3803, 0.8935]], "relaxed_in": "r²SCAN", "starting_structure": "a guess, made by putting other elements into another crystal's structure, and relaxing or resizing it with learned potentials"}, "ground_state": {"method": "r²SCAN", "program": "dft", "energy_above_hull_meV_per_atom": 14}, "notes_on_the_results": {"notes": ["By their coarse meshes of k-points, the list's energies can be several meV off.", "The magnetic order is undecided, since the lowest states are too close to rank with confidence. One of them has opposed spins and no net moment, and the values are for another. Spins are opposed in all of the Gd2–Gd5 pairs at 3.67 Å and in all of the Gd1–Gd5 pairs at 3.68 Å.", "This is the lowest state found from 86 collinear starts. The list's distances and energies, per Gd, are from rougher runs with fewer k-points, on the structure relaxed from parallel spins. With the full k-points, and relaxed only where that promised a gain, this state lies 2.9 meV per Gd below parallel spins. Relaxing this order promised next to no gain, so its structure is the one to which the parallel start relaxed. The gap depends on the order: in r²SCAN and on the same k-points, another state, with opposed spins and no net moment, has a gap that is 0.05 eV wider. The list leaves out further states, from −2.8 up."]}}